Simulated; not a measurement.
{"formula": "BaLaAs2Se6", "space_group": "P2_1/c", "property": "effective masses", "method": {"name": "r²SCAN+rVV10 without spin–orbit coupling or phonons, as the bare bands' conductivity masses, averaged over each edge's carriers at 300 K", "program": "The DFT code and BoltzTraP2 26.3.1", "known_error": "In our tests against HSE06 with spin–orbit coupling, r²SCAN's mean masses were 8% off for the electrons of 12 semiconductors and 13% off for the holes of nine, which were mostly too light."}, "notes": ["A carrier's mass is the harmonic mean over directions.", "The distance to the next band is the least at one k-point, among the states within 0.1 eV of the edge.", "Coordinates of k are in the reciprocal axes of the conventional cell.", "The remaining notes are on the crystal's structure and ground state.", "The gap in r²SCAN+rVV10 is typically 20 to 30% too narrow, by our tests."], "structure": {"cell": {"a": 4.482, "b": 14.9, "c": 16.381, "beta": 93.38}, "sites": [["Ba", "4e", 0.2481, 0.202, 0.1786], ["La", "4e", 0.2853, 0.1316, 0.9079], ["As", "4e", 0.3227, 0.5373, 0.8032], ["As", "4e", 0.3636, 0.6348, 0.0171], ["Se", "4e", 0.1749, 0.0123, 0.0599], ["Se", "4e", 0.2382, 0.163, 0.383], ["Se", "4e", 0.2386, 0.6765, 0.722], ["Se", "4e", 0.2531, 0.7117, 0.4722], ["Se", "4e", 0.2996, 0.0874, 0.5917], ["Se", "4e", 0.3273, 0.5258, 0.2873]], "relaxed_in": "r²SCAN+rVV10", "starting_structure": "a guess, made by putting other elements into another crystal's structure, and relaxing or resizing it with learned potentials"}, "values": {"electron_mass_mₑ": 0.78, "electron_masses_by_direction_mₑ": {"at 3° from the normal to the bc plane": 0.32, "at 3° from c": 1.8, "along b": 4.8}, "electron_density_of_states_mass_mₑ": 1.6, "effective_density_of_conduction_states_at_300_K_per_cm3": 5.1e+19, "conduction_bottom_at": "zone-boundary point k = (0, 0, 0.5)", "distance_to_the_next_conduction_band_eV": 0.0, "hole_mass_mₑ": 1.3, "hole_masses_by_direction_mₑ": {"at 16° from a": 0.84, "at 16° from the normal to the ab plane": 1.7, "along b": 2.0}, "hole_density_of_states_mass_mₑ": 1.7, "effective_density_of_valence_states_at_300_K_per_cm3": 5.7e+19, "valence_top_at": "near k = (0.49, 0, 0.2)", "distance_to_the_next_valence_band_eV": 0.0}, "ground_state": {"method": "r²SCAN+rVV10", "program": "dft", "energy_above_hull_meV_per_atom": 0, "magnetic_order": "none"}, "notes_on_the_results": {"notes": ["Two bands meet at the conduction bottom, to within 5 meV."]}, "run_times": {"this_property": ["r²SCAN+rVV10 single point with band energies, 7 runs (40 atoms, 8 k-points): from 21 s (bands at 2 k-points) to 7.6 min (bands at 320 k-points) on 16 vCPUs, summing to 28 min.", "BoltzTraP2, band interpolation and Boltzmann transport (40 atoms, 11 bands, 640 irreducible k-points): 13 s on 4 vCPUs (AMD EPYC).", "Together these used 7.5 vCPU-hours."]}}